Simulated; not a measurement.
{"title": "Diffusion of S through Ti₂N, as an interstitial", "series": ["Light impurities in Ti₂N, between the sites", "S in conducting nitrides, between the sites"], "method": "Plane-wave PAW DFT in VASP 6.6.1, in a neutral periodic cell of the ideal crystal, of fixed size, with no spin–orbit coupling. The supercells have no spin, though PBEsol tested the guest's main structures for a moment. The learned potentials PET-MAD-S 1.6 and PET-OMat-S 1.0 proposed structures and shaped the optimiser's steps, and give none of the values. r²SCAN relaxed them with quicker settings: a coarse 2×2×2 k-mesh, a smearing of 0.2 eV, a cutoff of 400 eV, and softer PAW datasets, some with fewer semicore shells. Those also gave the guest's force constants, by central differences with the host held still. Its final energies are single points at 500 eV, with the recommended or harder datasets, on a 5×5×5 mesh in the coarse mesh's density (Harris's energy), extrapolated from a smearing of 0.1 eV to none. For those each structure was given any symmetry that it had within 0.1 Å, and stretched to those datasets' lattice, which was relaxed at 800 eV. r²SCAN+rVV10, PBEsol and RPBE gave single points at those structures on the coarse mesh, stretched to each one's own lattice (for r²SCAN+rVV10 only to first order, by the pressure), and take r²SCAN's correction for the mesh and its force constants. Each relaxed its own gases and elements.", "search": "Between them the potentials found 38 forms and tried 128 paths. r²SCAN's runs on those that could matter numbered 51 for single points, 2 for relaxations and 6 for searches for saddles. Each new saddle that converged was followed down to its ends. Twenty random cases were searched again, harder and from another seed but with the same potentials. They gave no path that was over 0.02 eV (1%) lower. The guest may push out a host atom that stays near, but the crystal has no other defect. In a real film, grain boundaries are often much faster than the lattice.", "definitions": "A migration barrier is the highest saddle of the lowest path found on which the guest can travel without end in those directions, over its lowest form. Directions are on the conventional cell's three axes. The diffusivity is a lone interstitial's, from harmonic transition-state theory for each hop found, summed over the crystal's network of them. It counts only the guest's own vibrations, and leaves out the host's, tunnelling, recrossing, expansion, melting and changes of phase. The theory fails where a barrier is under a few kT, and an error of 0.1 eV is 0.75 decades at 400 °C. The activation energy and D₀ are those of the tangent to ln D against 1/kT. The permeability is the interstitials' steady flux times a film's thickness, with 1 bar of each named gas on one side and no guest on the other. It assumes a dilute solution, surfaces in equilibrium with the gases, and that no compound of the guest forms, so under a reactive gas it's only a coefficient, to be scaled down to the guest's real activity. A relaxation volume is the defect's swelling of the crystal at a fixed shape: the rise in the cell's pressure times its volume, over the bulk modulus for an even scaling of the perfect crystal. A free crystal's can differ much where the crystal is anisotropic or its atoms shift under pressure, and a small one even in sign. The strain energy is roughly what the even swelling would release, and hasn't been taken off.", "known_errors": "We found no sound measurement for this sort of guest and host, so these values are unchecked. In tests, a still finer mesh moved barriers by up to 0.04 eV (3%) in eight cases, harder datasets at 600 eV by up to 0.01 eV (1%) in six, and a self-consistent density by as much in five. The fine mesh's own correction can be 0.2 eV (about 10%), so the path that the coarse one chose may not be quite the lowest. The cell's size wasn't tested. Relaxation volumes come from the coarse mesh, and were up to 12% off for five interstitials, and probably about 20% for copper's vacancy, though one doubtful test gave 50%. A hop that seemed to lie well under the highest had only one single point, which can miss its top.", "doubts": ["Some of these results are doubtful; see the notes after them."], "host": {"name": "Ti₂N", "structure": "anti-rutile", "space_group": "P4_2/mnm (136)", "r²SCAN lattice constants, Å": [4.943, 4.943, 3.028], "r²SCAN bulk modulus, under a uniform stretch with no relaxation, GPa": 217, "supercell": "96 sites, about 12 Å or more from their images", "formation energy, eV per atom": {"r²SCAN": -1.45, "r²SCAN+rVV10": -1.51, "PBEsol": -1.47, "RPBE": -1.18}, "r²SCAN mean Bader charges, e": {"Ti": 1.01, "N": -2.02}}, "traps": "In r²SCAN, the N vacancy binds this guest by 1.93 eV. In r²SCAN, the Ti vacancy binds this guest by 1.37 eV. Such traps lower the effective diffusivity, but not the steady permeation by interstitials.", "values": {"migration barrier along [0 0 1], eV": {"static": {"r²SCAN": 0.67, "r²SCAN+rVV10": 0.63, "PBEsol": 0.62, "RPBE": 0.65}, "with zero-point energies": {"r²SCAN": 0.65, "r²SCAN+rVV10": 0.61, "PBEsol": 0.6, "RPBE": 0.62}}, "migration barrier in all three dimensions, eV": {"static": {"r²SCAN": 2.83, "r²SCAN+rVV10": 2.86, "PBEsol": 2.86, "RPBE": 2.59}, "with zero-point energies": {"r²SCAN": 2.81, "r²SCAN+rVV10": 2.85, "PBEsol": 2.85, "RPBE": 2.57}}, "agreement": "r²SCAN, r²SCAN+rVV10, PBEsol and RPBE put the lowest static barrier from 0.62 to 0.67 eV, a spread of 7% of r²SCAN's value.", "diffusivity in the fastest direction": {"direction, in r²SCAN at 400 °C": "along [0 0 1]", "log₁₀ D, with D in m²/s": {"100 °C": {"r²SCAN": -16.2, "r²SCAN+rVV10": -15.7, "PBEsol": -15.5, "RPBE": -15.9}, "400 °C": {"r²SCAN": -12.2, "r²SCAN+rVV10": -11.9, "PBEsol": -11.8, "RPBE": -12.0}, "800 °C": {"r²SCAN": -10.3, "r²SCAN+rVV10": -10.1, "PBEsol": -10.1, "RPBE": -10.2}}, "activation energy at 400 °C, eV": {"r²SCAN": 0.67, "r²SCAN+rVV10": 0.63, "PBEsol": 0.62, "RPBE": 0.65}, "log₁₀ D₀ at 400 °C, with D₀ in m²/s": {"r²SCAN": -7.2, "r²SCAN+rVV10": -7.2, "PBEsol": -7.2, "RPBE": -7.2}}, "diffusivity in the slowest direction": {"direction, in r²SCAN at 400 °C": "within the (0 0 1) plane", "log₁₀ D, with D in m²/s": {"100 °C": {"r²SCAN": -45.3, "r²SCAN+rVV10": -45.8, "PBEsol": -45.8, "RPBE": -42.0}, "400 °C": {"r²SCAN": -28.2, "r²SCAN+rVV10": -28.4, "PBEsol": -28.4, "RPBE": -26.3}, "800 °C": {"r²SCAN": -20.2, "r²SCAN+rVV10": -20.4, "PBEsol": -20.4, "RPBE": -19.1}}, "activation energy at 400 °C, eV": {"r²SCAN": 2.84, "r²SCAN+rVV10": 2.88, "PBEsol": 2.88, "RPBE": 2.6}, "log₁₀ D₀ at 400 °C, with D₀ in m²/s": {"r²SCAN": -6.9, "r²SCAN+rVV10": -6.9, "PBEsol": -6.9, "RPBE": -6.9}}, "log₁₀ of the permeability in the fastest direction, in atoms m⁻¹ s⁻¹": {"under S₂": {"100 °C": {"r²SCAN": 17.5, "r²SCAN+rVV10": 20.4, "PBEsol": 21.7, "RPBE": 11.5}, "400 °C": {"r²SCAN": 17.2, "r²SCAN+rVV10": 18.8, "PBEsol": 19.5, "RPBE": 13.9}, "800 °C": {"r²SCAN": 17.1, "r²SCAN+rVV10": 18.1, "PBEsol": 18.6, "RPBE": 15.0}}, "under H₂S and H₂": {"100 °C": {"r²SCAN": 9.6, "r²SCAN+rVV10": 12.6, "PBEsol": 11.7, "RPBE": 4.1}, "400 °C": {"r²SCAN": 13.8, "r²SCAN+rVV10": 15.5, "PBEsol": 15.0, "RPBE": 10.8}, "800 °C": {"r²SCAN": 15.9, "r²SCAN+rVV10": 17.0, "PBEsol": 16.7, "RPBE": 14.0}}}}, "the lowest form, in r²SCAN": {"form": "The guest is on a site of N, 0.03 Å from its centre. An atom of N (3.9 Å from the guest) lies off the sites, or shares one.", "guest's nearest atoms' distances, Å": {"Ti": [2.23, 2.23, 2.26, 2.26, 2.28, 2.28]}, "guest's Bader charge, e": -1.98, "guest's Bader volume, Å³": 19.2, "quanta of the guest's vibrations, meV": [48, 58, 58], "relaxation volume, Å³": 14.8, "strain energy of the fixed cell, eV": 0.13, "atoms around the guest (x y z from it, Å)": "Ti -1.55 -1.60 0.01; Ti 1.49 1.66 0.03; Ti 1.10 -1.00 1.70; Ti -1.16 1.04 -1.64; Ti -1.13 1.04 1.68; Ti 1.20 -0.91 -1.71; N -0.10 0.04 -3.07; N -0.02 0.02 3.09"}, "the highest saddle for travel along [0 0 1], in r²SCAN": {"on a hop in which": "the guest moves 1.51 Å", "form": "The guest lies 1.93 Å from the nearest site, which is one of Ti.", "guest's nearest atoms' distances, Å": {"Ti": [2.24, 2.24, 2.24, 2.24, 2.81, 2.81, 2.81, 2.81], "N": [2.7, 2.7, 2.7, 2.7]}, "guest's Bader charge, e": -1.39, "guest's Bader volume, Å³": 16.9, "quanta of the guest's vibrations across the path, meV": [58, 58], "relaxation volume, Å³": 10.9, "strain energy of the fixed cell, eV": 0.07, "atoms around the guest (x y z from it, Å)": "Ti -1.71 1.22 0.78; Ti 1.22 1.71 -0.78; Ti 1.71 -1.22 0.78; Ti -1.22 -1.71 -0.78; N 0.00 2.59 0.76; N -2.59 0.00 -0.76; N 0.00 -2.59 0.76; N 2.59 0.00 -0.76; Ti 1.43 -0.97 -2.21; Ti -1.43 0.97 -2.21; Ti -0.97 -1.43 2.21; Ti 0.97 1.43 2.21; N -0.01 -2.49 -2.26; N 0.01 2.49 -2.26; N 2.49 -0.01 2.26; N -2.49 0.01 2.26"}, "the highest saddle for travel in all three dimensions, in r²SCAN": {"on a hop in which": "an atom of N moves 2.18 Å", "form": "The guest lies 1.66 Å from the nearest site, which is one of Ti. Site with no atom of its own within 0.7 Å: N (2.2 Å from the guest). An atom of N (3.6 Å from the guest) lies off the sites, or shares one.", "guest's nearest atoms' distances, Å": {"Ti": [2.17, 2.22, 2.3, 2.3, 2.46, 2.46], "N": [2.8]}, "guest's Bader charge, e": -1.59, "guest's Bader volume, Å³": 17.9, "quanta of the guest's vibrations, meV": [38, 43, 66], "relaxation volume, Å³": 16.6, "strain energy of the fixed cell, eV": 0.16, "atoms around the guest (x y z from it, Å)": "Ti -1.89 1.07 0.00; Ti 1.68 -1.45 0.00; Ti 1.09 1.18 -1.65; Ti 1.09 1.18 1.65; Ti -1.02 -1.68 1.49; Ti -1.02 -1.68 -1.49; N 0.01 -2.80 0.00; N 2.53 -0.30 1.52; N 2.53 -0.30 -1.52; N -2.55 -0.22 -1.52; N -2.55 -0.22 1.52; Ti -1.51 0.76 -3.03; Ti -1.51 0.76 3.03"}, "path": {"about": "These hops can be repeated without end, with any steps between forms that differ by under 0.35 Å, which are taken to have no barrier and aren't listed. Energies here are r²SCAN's with the quicker settings, which can be 0.1 eV or more off, over form A, which is the lowest. A form with no energy wasn't fully relaxed in DFT, and its shape may be a learned potential's. A is in none of these hops, so the barrier includes their forms' height over it, and reaching them from A may cost more.", "forms": {"A": {"energy, eV": 0.0, "form": "The guest is on a site of N, 0.03 Å from its centre. An atom of N (3.9 Å from the guest) lies off the sites, or shares one.", "guest's nearest atoms' distances, Å": {"Ti": [2.23, 2.23, 2.26, 2.26, 2.28, 2.28]}}, "B": {"energy, eV": null, "form": "The guest lies 1.78 Å from the nearest site, which is one of Ti.", "guest's nearest atoms' distances, Å": {"Ti": [2.17, 2.18, 2.34, 2.34, 2.34, 2.34], "N": [2.64, 2.65]}}}, "hops": [{"from": "B", "to": "B", "in which": "the guest moves 1.51 Å", "top, eV": 0.66}]}, "notes_on_the_results": {"doubts": ["This crystal has empty places, and in the lowest interstitial at least one of its atoms has left its own site, which may take a high barrier. The values assume that such an atom stays near, though it may go off altogether and leave the guest with a vacancy. By the quicker settings, the guest in the undisturbed crystal lies about 0.6 eV higher, and would have a higher solution energy, a stronger binding to vacancies and perhaps a lower barrier, by up to that much.", "At a limiting saddle it's mostly the host's atoms that move, so its prefactor assumes a quantum of 20 meV for them."]}, "run_times": ["a perfect crystal, relaxed in r²SCAN in VASP, 3 runs (2 to 6 atoms): 251 to 733 s each on 32 vCPUs (AMD EPYC).", "a perfect crystal, relaxed in PBEsol in VASP, 2 runs (2 to 6 atoms): 151 to 274 s each on 32 vCPUs (AMD EPYC).", "a perfect crystal, relaxed in RPBE in VASP, 2 runs (2 to 6 atoms): 138 to 356 s each on 32 vCPUs (AMD EPYC).", "a perfect crystal, relaxed in r²SCAN+rVV10 in VASP, 2 runs (2 to 6 atoms): 262 to 599 s each on 32 vCPUs (AMD EPYC).", "a reference gas, relaxed in r²SCAN in VASP, with its vibrations, 4 runs (2 to 3 atoms): 197 to 384 s each on 16 vCPUs (AMD EPYC).", "a reference gas, relaxed in PBEsol in VASP, with its vibrations, 4 runs (2 to 3 atoms): 131 to 232 s each on 16 vCPUs (AMD EPYC).", "a reference gas, relaxed in RPBE in VASP, with its vibrations, 4 runs (2 to 3 atoms): 90 to 222 s each on 16 vCPUs (AMD EPYC, Intel Xeon).", "a reference gas, relaxed in r²SCAN+rVV10 in VASP, with its vibrations, 4 runs (2 to 3 atoms): 550 to 1,448 s each on 16 vCPUs (AMD EPYC, Intel Xeon).", "single points in r²SCAN and r²SCAN+rVV10 in VASP, with Bader charges by critic2, and r²SCAN's levels on the fine mesh, 8 runs (96 to 97 atoms): 3,006 to 8,669 s each on 32 vCPUs (AMD EPYC, Intel Xeon).", "a PBEsol single point in VASP, on the coarse mesh, 8 runs (96 to 97 atoms): 541 to 838 s each on 16 vCPUs (AMD EPYC, Intel Xeon).", "a RPBE single point in VASP, on the coarse mesh, 8 runs (96 to 97 atoms): 643 to 1,399 s each on 16 vCPUs (AMD EPYC, Intel Xeon).", "a search for forms and paths with the learned potential PET-MAD-S 1.6, which only proposes structures (97 atoms): 1,001 s on 8 vCPUs (AMD EPYC).", "a search for forms and paths with the learned potential PET-OMat-S 1.0, which only proposes structures (97 atoms): 725 s on 8 vCPUs (AMD EPYC).", "the choice of the next runs, with any further paths from the learned potential PET-MAD-S 1.6, 11 runs: 2 to 313 s each on 4 vCPUs (AMD EPYC, Intel Xeon).", "a r²SCAN single point in VASP, to screen a proposed structure, 51 runs (97 atoms): 345 to 1,189 s each on 16 vCPUs (AMD EPYC, Intel Xeon).", "a r²SCAN relaxation in VASP, with the guest's force constants, 2 runs (97 atoms): 2,017 to 2,035 s each on 32 vCPUs (AMD EPYC, Intel Xeon).", "a r²SCAN search for a saddle in VASP, with the guest's force constants and a descent to its ends, 6 runs (97 atoms): 2,941 to 8,501 s each on 32 vCPUs (AMD EPYC, Intel Xeon).", "PBEsol single points in VASP, with and without spin, 2 runs (97 atoms): 1,187 to 1,847 s each on 16 vCPUs (AMD EPYC, Intel Xeon)."]}